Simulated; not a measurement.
{"film": "amorphous Ga–Zn oxide (Ga:Zn = 1:2)", "defect": "an oxygen vacancy", "series": "Oxygen vacancies in amorphous Ga–Zn oxide (Ga:Zn = 1:2), from site to site", "method": "Plane-wave PAW DFT in our DFT code, at the one k-point (¼, ¼, ¼) and at the film's own fixed lattice. r²SCAN found the structures, with the middle of a smooth cutoff at 330 eV in the searches and then at 540 eV. HSE06, DD-PBE0 and HISS are single points at those structures, at 510 eV. DD-PBE0 has 1/ε∞ = 0.302 of exact exchange, by the film's calculated ε∞, and HISS is a double range-separated hybrid. An even number of electrons was relaxed without spin, and then tested for a lower magnetic state in r²SCAN, but in the hybrids only at saddles with a narrow gap. \"HSE06, relaxed\" is no single point, but has each structure converged again in HSE06. At each charge DFT relaxed starting structures about the site, and for a full shell that stayed there a learned potential proposed more. The lowest form at the site was taken, which needn't be the lowest in the cell. Where hops were searched, it then settled, step by step, into any lower minimum that it reaches with its electrons kept, either over less than 0.2 eV or, if that minimum is no hop away, by a way no higher than its lowest hop. Values are for the settled form unless they say otherwise. A vacancy lies at that O site of the perfect film which is left over when all O are matched to those by the least movement, so it can move while trapped electrons stay on some of the same metals. An ionised one often settles at another site, and its main level then includes that move. Annealing, which wasn't done, would let an ionised one find lower sites and the glass close up further about it, and so raise its levels. A hop moves an O or H by over 1.5 Å to another site, or changes what an H is bonded to. It keeps any trapped electrons at every minimum and saddle on its way, and in r²SCAN has a barrier back of at least 0.15 eV. Its barrier is r²SCAN's highest saddle over the start, with no zero-point energy or correction for images. Where it has several, those within 0.1 eV of that one were tested too, and some lower ones, as where its prefactor is large. Its rate adds the waiting time over any of them that lengthens the wait by a quarter or more in some method. An untested one may still be the slowest. A rate is along that one way, and counts no time in any minimum but the start. A hop's end may fall further. A single hop may be undone, so these aren't the activation energies of diffusion. Climbing-image nudged elastic bands (NEBs) ran towards the likeliest neighbouring minima. A saddle was sought at each hump, and any that converged was relaxed down both sides, until saddles, or NEBs with no hump, joined the two ends, or a few rounds had run. The lowest hops found are given, with each sort of end in turn. Rates are from harmonic transition-state theory with quantum modes and no thermal expansion, times Skodje and Truhlar's tunnelling factor for a parabolic barrier. A prefactor is one saddle's rate divided by exp(−barrier/kT), so it includes the zero-point energy, which the barrier leaves out. Every method's rate has r²SCAN's prefactor, in which any other mode within 15 cm⁻¹ of zero counts as 15. The modes are the whole cell's, at the lower cutoff. Structures and charges are r²SCAN's. In, Ga and Zn count as bonded to O within 2.65, 2.35 and 2.5 Å, and to H within 2.45, 2.2 and 2.25. A bond to O is broken or made if it passes that by 0.15 Å on both sides. Coordinates are in Å from the O, the vacant site, the H or the middle of two H.", "film's_making": "The film is modelled by 7 cubic, periodic and stoichiometric cells of 156 atoms, with no surface and no hydrogen of their own. A learned potential cooled each from a melt, at 30 K/ps from 1,900 to 700 K, at no pressure. Most compositions were cooled more slowly, but those like this one then tend to crystallise. 1 more of this film's cells was dropped for beginning to crystallise. r²SCAN relaxed the cells to zero pressure, though a cube keeps a shear stress of about 1 GPa, and aged them: it put a vacancy (neutral, and +2) or a proton at each O, or a hydride beside each metal atom, relaxed, undid that and relaxed again, and kept any form that was over 0.04 eV lower with no O–O or metal–metal bond. A wider search can still find lower ones. A sputtered or ALD film isn't made so, and its structure may differ.", "known_errors": "At 34 sites r²SCAN's search was repeated with twice the effort and another seed. Of their 50 lowest barriers, 37 stayed within 0.05 eV. The rest moved by a median of 24%, and three several-fold, mostly as the defect began in another form. At the full cutoff and with opposite finite differences, 12 hops' r²SCAN prefactors moved by 0.08 of a decade (root mean square; 20%), but the harmonic approximation itself wasn't tested. Converged again in cells eight times as large, in r²SCAN at the lower cutoff, 61 barriers moved by 0.10 eV (root mean square; 12% of their mean), and most where the defect rearranges the film widely. Nine more had saddles whose filled level lay over r²SCAN's conduction edge or within 0.3 eV of it, and at least four of those ionised. Even with their electrons kept at the defect, the nine fell by 25% on average (17% in HSE06 at those structures), and two by over 75%. At the same structures, 31 r²SCAN barriers differed in VASP by 0.05 eV (root mean square; 6%). Against the RPA at the same structures, 36 barriers of defects with H were on average 12% lower in r²SCAN, and 7 to 8% in HSE06 and DD-PBE0, while HISS's scattered by 12%. For 24 of bare vacancies, the root mean square difference was 5% in HSE06 and DD-PBE0, 10% in r²SCAN and 14% in HISS. ", "lab_check": "We found no measured barrier or rate that is known to be this defect's, so these values are unchecked. Models of films' anneals and transistors' drift that were built on like calculations have missed their tests against measurements.", "cell": {"atoms": "Ga24 Zn48 O84", "side_Å": 12.45, "film's_density_g/cm³": 5.14}, "site": "cell 2, site 108 (Ga2Zn2), an O that was chosen at random, apart from its cell's others", "charges": [{"charge": "+2", "start": {"vacant_O_site_in_the_perfect_film": {"its_metals_(and_how_many_O_each_has)": "Ga at 1.87 Å (4 O), Ga at 1.93 Å (4 O), Zn at 2.01 Å (4 O), Zn at 2.18 Å (4 O)", "Bader_charge_e": -1.31, "electron's_potential_energy_over_the_mean_at_O_eV": -0.9}}, "search": "12 relaxations at neighbouring places, 50 NEBs and 51 saddles", "hops": [{"hop": "the vacancy moves", "saddles_on_the_way": 2, "at_the_highest": "a rearrangement on the way", "film's_change": {"furthest_move": "O by 1.91 Å", "move_over_0.5_Å": "4 O, 2 Zn and 2 Ga", "bonds_broken": "2 Ga–O and 2 Zn–O", "bonds_made": "2 Ga–O and 3 Zn–O"}, "saddle": {"its_unstable_mode_moves_most": "O", "moving_O's_metals": "Ga at 1.80 Å (4 O), Zn at 1.85 Å (4 O)", "atoms_within_3.5_Å_of_the_moving_O_xyz": "O 0.00 0.00 0.00; Ga 1.08 1.02 -1.01; Zn -1.59 0.85 0.42; O 2.56 1.22 0.07; O 1.46 -0.04 -2.50; O -1.73 -0.18 2.38; Zn -0.57 -0.34 -3.03; Ga 2.59 0.48 1.68; O 0.55 2.63 -1.74; Zn -1.07 -2.15 2.16; O -2.37 0.13 -2.51; Zn -0.50 -3.22 -1.25", "imaginary_wavenumber_cm⁻¹": 76}, "end": {"metals_about_the_emptied_site": "GaZn2"}, "end_over_the_start_eV": {"r²SCAN": -1.2, "HSE06": -1.28, "DD-PBE0": -1.36, "HISS": -1.52, "HSE06, relaxed": -1.28}, "barrier_eV": {"r²SCAN": 0.57, "HSE06": 0.6, "DD-PBE0": 0.57, "HISS": 0.52, "HSE06, relaxed": 0.6}, "barrier's_range_across_methods": {"eV": 0.08, "percent_of_their_mean": 14}, "zero-point_change_eV": 0.02, "other_saddles_that_slow_it": [{"over_r²SCAN's_highest_eV": {"r²SCAN": -0.06, "HSE06": -0.08, "DD-PBE0": -0.1, "HISS": -0.18}, "imaginary_wavenumber_cm⁻¹": 116, "zero-point_change_eV": 0.05, "prefactor_THz": {"100 °C": 1.6, "250 °C": 2.3, "400 °C": 2.6}}], "rates": {"100 °C": {"prefactor_THz": 1.8, "log10_of_the_rate_per_second": {"r²SCAN": 4.5, "HSE06": 4.1, "DD-PBE0": 4.5, "HISS": 5.3, "HSE06, relaxed": 4.1}, "range_in_decades": 1.1}, "250 °C": {"prefactor_THz": 2.2, "log10_of_the_rate_per_second": {"r²SCAN": 6.7, "HSE06": 6.5, "DD-PBE0": 6.8, "HISS": 7.3, "HSE06, relaxed": 6.5}, "range_in_decades": 0.9}, "400 °C": {"prefactor_THz": 2.4, "log10_of_the_rate_per_second": {"r²SCAN": 8.0, "HSE06": 7.8, "DD-PBE0": 8.0, "HISS": 8.5, "HSE06, relaxed": 7.8}, "range_in_decades": 0.7}}, "notes": ["Its rates count the other saddle given too, while the barrier and the prefactor beside them are those of r²SCAN's highest alone. A height over it is from single points at both saddles, as the search left them, with spin tested only at a narrow gap. Relaxed HSE06 takes HSE06's."]}, {"hop": "the vacancy moves", "saddles_on_the_way": 1, "at_the_highest": "a rearrangement on the way", "film's_change": {"furthest_move": "O by 1.99 Å", "move_over_0.5_Å": "6 O, 7 Zn and 1 Ga", "bonds_broken": "1 Ga–O and 6 Zn–O", "bonds_made": "6 Zn–O"}, "saddle": {"its_unstable_mode_moves_most": "O", "moving_O's_metals": "Ga at 1.78 Å (4 O), Zn at 1.89 Å (5 O)", "atoms_within_3.5_Å_of_the_moving_O_xyz": "O 0.00 0.00 0.00; Ga 1.58 0.76 0.32; Zn -1.34 -1.23 0.50; O -2.50 0.73 1.02; O 1.79 1.86 -1.17; Zn -2.33 1.80 -0.57; Ga 0.58 1.75 -2.45; O 3.10 -0.29 0.29; Zn -1.43 1.86 2.13; Zn 1.09 -2.96 -0.49; O 0.25 0.20 -3.24; O -0.80 -3.05 -0.84; O -0.72 -1.93 2.53; O 1.91 2.14 1.62; O -0.02 0.85 3.32; O -0.75 3.29 0.79", "imaginary_wavenumber_cm⁻¹": 67}, "end": {"metals_about_the_emptied_site": "GaZn2"}, "end_over_the_start_eV": {"r²SCAN": -0.03, "HSE06": -0.04, "DD-PBE0": -0.09, "HISS": -0.22, "HSE06, relaxed": -0.05}, "barrier_eV": {"r²SCAN": 0.61, "HSE06": 0.61, "DD-PBE0": 0.57, "HISS": 0.45, "HSE06, relaxed": 0.61}, "barrier's_range_across_methods": {"eV": 0.16, "percent_of_their_mean": 28}, "zero-point_change_eV": 0.03, "rates": {"100 °C": {"prefactor_THz": 15.0, "log10_of_the_rate_per_second": {"r²SCAN": 5.0, "HSE06": 4.9, "DD-PBE0": 5.5, "HISS": 7.1, "HSE06, relaxed": 4.9}, "range_in_decades": 2.1}, "250 °C": {"prefactor_THz": 19.0, "log10_of_the_rate_per_second": {"r²SCAN": 7.4, "HSE06": 7.4, "DD-PBE0": 7.8, "HISS": 8.9, "HSE06, relaxed": 7.4}, "range_in_decades": 1.5}, "400 °C": {"prefactor_THz": 22.0, "log10_of_the_rate_per_second": {"r²SCAN": 8.8, "HSE06": 8.8, "DD-PBE0": 9.1, "HISS": 9.9, "HSE06, relaxed": 8.8}, "range_in_decades": 1.2}}}, {"hop": "the vacancy moves", "saddles_on_the_way": 4, "film's_change": {"furthest_move": "O by 2.36 Å", "move_over_0.5_Å": "8 O, 4 Zn and 2 Ga", "bonds_broken": "3 Ga–O and 7 Zn–O", "bonds_made": "1 Ga–O and 6 Zn–O"}, "saddle": {"its_unstable_mode_moves_most": "O", "moving_O's_metals": "Ga at 1.78 Å (4 O), Zn at 2.03 Å (4 O), Zn at 2.26 Å (4 O)", "atoms_within_3.5_Å_of_the_moving_O_xyz": "O 0.00 0.00 0.00; Ga -1.49 0.06 0.97; Zn 1.93 0.51 -0.37; Zn 0.87 -2.09 0.06; Ga -0.07 1.74 -1.97; O 1.35 0.69 -2.26; O 2.54 -1.17 0.25; O -0.63 -2.52 -1.24; O -2.25 1.79 0.80; O -2.85 -1.02 0.10; O -0.19 3.09 -0.75; O 0.00 2.09 2.45; Ga -0.82 2.96 1.05; O 2.49 2.24 0.23; O -2.11 -0.65 2.65; Zn 1.89 1.96 2.15", "imaginary_wavenumber_cm⁻¹": 148}, "end": {"metals_about_the_emptied_site": "GaZn2"}, "end_over_the_start_eV": {"r²SCAN": -0.67, "HSE06": -0.73, "DD-PBE0": -0.79, "HISS": -1.0, "HSE06, relaxed": -0.73}, "barrier_eV": {"r²SCAN": 0.91, "HSE06": 0.99, "DD-PBE0": 0.98, "HISS": 0.92, "HSE06, relaxed": 0.98}, "barrier's_range_across_methods": {"eV": 0.08, "percent_of_their_mean": 8}, "zero-point_change_eV": 0.02, "rates": {"100 °C": {"prefactor_THz": 6.2, "log10_of_the_rate_per_second": {"r²SCAN": 0.5, "HSE06": -0.6, "DD-PBE0": -0.4, "HISS": 0.4, "HSE06, relaxed": -0.5}, "range_in_decades": 1.1}, "250 °C": {"prefactor_THz": 7.4, "log10_of_the_rate_per_second": {"r²SCAN": 4.1, "HSE06": 3.3, "DD-PBE0": 3.5, "HISS": 4.0, "HSE06, relaxed": 3.4}, "range_in_decades": 0.8}, "400 °C": {"prefactor_THz": 8.1, "log10_of_the_rate_per_second": {"r²SCAN": 6.1, "HSE06": 5.5, "DD-PBE0": 5.6, "HISS": 6.0, "HSE06, relaxed": 5.5}, "range_in_decades": 0.6}}}]}, {"charge": "0", "start": {"vacant_O_site_in_the_perfect_film": {"its_metals_(and_how_many_O_each_has)": "Ga at 1.87 Å (4 O), Ga at 1.93 Å (4 O), Zn at 2.01 Å (4 O), Zn at 2.18 Å (4 O)", "Bader_charge_e": -1.31, "electron's_potential_energy_over_the_mean_at_O_eV": -0.9}, "trapped_electrons": {"of_the_highest_filled_level": "Ga with 3 O has 18% (and gains 0.67 e), Ga with 3 O has 14% (and gains 0.53 e)", "closest_of_those_metals": "Ga–Ga at 2.42 Å, against 3.00 in the perfect film"}}, "search": "13 relaxations at neighbouring places, 32 NEBs and 26 saddles", "ionising": "It can give electrons to the conduction band. In r²SCAN the lowest such way found has its top 1.08 eV over the start. That is only an upper bound, and has no rate, since the band lies well over its true edge at this k-point.", "hops": [{"hop": "the vacancy moves", "saddles_on_the_way": 6, "at_the_highest": "a rearrangement on the way", "film's_change": {"furthest_move": "O by 2.10 Å", "move_over_0.5_Å": "10 O, 9 Zn and 2 Ga", "bonds_broken": "1 Ga–O and 9 Zn–O", "bonds_made": "2 Ga–O and 8 Zn–O"}, "saddle": {"its_unstable_mode_moves_most": "O", "moving_O's_metals": "Ga at 1.81 Å (3 O), Zn at 1.93 Å (4 O)", "atoms_within_3.5_Å_of_the_moving_O_xyz": "O 0.00 0.00 0.00; Ga -1.64 -0.10 -0.76; Zn 1.71 0.06 -0.90; Ga -0.72 2.39 0.45; O -2.31 1.46 0.16; Zn 1.89 1.49 1.59; O 0.10 2.01 2.06; Ga -0.51 1.16 -2.60; Zn 1.07 -2.74 -0.05; O 1.14 0.27 -2.74; O 2.54 -1.56 -0.25; O -0.17 2.66 -1.39; O 2.58 1.72 -0.29; O -2.75 -1.53 -0.36; O -0.49 -2.91 -1.59", "imaginary_wavenumber_cm⁻¹": 129}, "end": {"trapped_electrons": {"of_the_highest_filled_level": "Ga with 3 O has 20% (and gains 0.65 e), Zn with 3 O has 19% (and gains 0.48 e)", "closest_of_those_metals": "Ga–Zn at 2.33 Å, against 3.32 in the perfect film"}, "metals_about_the_emptied_site": "GaZn2"}, "end_over_the_start_eV": {"r²SCAN": 0.58, "HSE06": 0.67, "DD-PBE0": 0.66, "HISS": 0.62, "HSE06, relaxed": 0.67}, "barrier_eV": {"r²SCAN": 0.78, "HSE06": 0.79, "DD-PBE0": 0.76, "HISS": 0.72, "HSE06, relaxed": 0.8}, "barrier's_range_across_methods": {"eV": 0.07, "percent_of_their_mean": 9}, "zero-point_change_eV": 0.04, "other_saddles_that_slow_it": [{"over_r²SCAN's_highest_eV": {"r²SCAN": -0.05, "HSE06": -0.01, "DD-PBE0": 0.0, "HISS": -0.01}, "imaginary_wavenumber_cm⁻¹": 46, "zero-point_change_eV": 0.05, "prefactor_THz": {"100 °C": 0.73, "250 °C": 0.98, "400 °C": 1.1}}, {"over_r²SCAN's_highest_eV": {"r²SCAN": -0.06, "HSE06": -0.03, "DD-PBE0": -0.04, "HISS": -0.04}, "imaginary_wavenumber_cm⁻¹": 45, "zero-point_change_eV": 0.06, "prefactor_THz": {"100 °C": 0.094, "250 °C": 0.13, "400 °C": 0.15}}, {"over_r²SCAN's_highest_eV": {"r²SCAN": -0.06, "HSE06": 0.0, "DD-PBE0": 0.02, "HISS": 0.03}, "imaginary_wavenumber_cm⁻¹": 55, "zero-point_change_eV": 0.04, "prefactor_THz": {"100 °C": 0.34, "250 °C": 0.43, "400 °C": 0.48}}], "rates": {"100 °C": {"prefactor_THz": 0.44, "log10_of_the_rate_per_second": {"r²SCAN": 0.7, "HSE06": 0.3, "DD-PBE0": 0.6, "HISS": 1.1, "HSE06, relaxed": 0.2}, "range_in_decades": 0.9}, "250 °C": {"prefactor_THz": 0.57, "log10_of_the_rate_per_second": {"r²SCAN": 3.8, "HSE06": 3.4, "DD-PBE0": 3.7, "HISS": 4.0, "HSE06, relaxed": 3.4}, "range_in_decades": 0.6}, "400 °C": {"prefactor_THz": 0.63, "log10_of_the_rate_per_second": {"r²SCAN": 5.4, "HSE06": 5.2, "DD-PBE0": 5.4, "HISS": 5.6, "HSE06, relaxed": 5.1}, "range_in_decades": 0.5}}, "notes": ["Its rates count the other saddles given too, while the barrier and the prefactor beside them are those of r²SCAN's highest alone. A height over it is from single points at both saddles, as the search left them, with spin tested only at a narrow gap. Relaxed HSE06 takes HSE06's."]}, {"hop": "the vacancy moves", "saddles_on_the_way": 3, "film's_change": {"furthest_move": "O by 3.54 Å", "move_over_0.5_Å": "3 O, 1 Ga and 4 Zn", "bonds_broken": "2 Ga–O and 6 Zn–O", "bonds_made": "3 Ga–O and 5 Zn–O"}, "saddle": {"its_unstable_mode_moves_most": "O", "moving_O's_metals": "Ga at 1.93 Å (4 O), Zn at 2.02 Å (5 O), Ga at 2.29 Å (4 O), Zn at 2.33 Å (4 O)", "atoms_within_3.5_Å_of_the_moving_O_xyz": "O 0.00 0.00 0.00; Ga 1.70 0.54 0.72; Zn -1.21 -1.45 0.73; Ga 0.43 1.35 -1.80; Zn -1.87 1.31 -0.45; O 1.95 1.56 -0.80; O -2.29 0.51 1.38; Ga 0.85 -0.94 2.95; Zn -1.35 1.72 2.51; O -0.66 -3.27 -0.34; O 3.28 -0.49 0.73; O 0.86 0.28 -3.29; Zn 1.26 -3.26 -0.09", "imaginary_wavenumber_cm⁻¹": 297}, "end": {"trapped_electrons": {"of_the_highest_filled_level": "Ga with 3 O has 21% (and gains 0.71 e), Zn with 3 O has 21% (and gains 0.47 e)", "closest_of_those_metals": "Ga–Zn at 2.43 Å, against 3.02 in the perfect film"}, "metals_about_the_emptied_site": "GaZn2"}, "end_over_the_start_eV": {"r²SCAN": -0.71, "HSE06": -0.68, "DD-PBE0": -0.68, "HISS": -0.67, "HSE06, relaxed": -0.67}, "barrier_eV": {"r²SCAN": 2.08, "HSE06": 2.36, "DD-PBE0": 2.51, "HISS": 2.77, "HSE06, relaxed": 2.38}, "barrier's_range_across_methods": {"eV": 0.69, "percent_of_their_mean": 28}, "zero-point_change_eV": -0.07, "rates": {"100 °C": {"prefactor_THz": 86.0, "log10_of_the_rate_per_second": {"r²SCAN": -14.2, "HSE06": -18.0, "DD-PBE0": -20.0, "HISS": -23.5, "HSE06, relaxed": -18.1}, "range_in_decades": 9.3}, "250 °C": {"prefactor_THz": 69.0, "log10_of_the_rate_per_second": {"r²SCAN": -6.2, "HSE06": -8.9, "DD-PBE0": -10.4, "HISS": -12.9, "HSE06, relaxed": -9.0}, "range_in_decades": 6.6}, "400 °C": {"prefactor_THz": 63.0, "log10_of_the_rate_per_second": {"r²SCAN": -1.8, "HSE06": -3.9, "DD-PBE0": -5.0, "HISS": -7.0, "HSE06, relaxed": -4.0}, "range_in_decades": 5.2}}, "notes": ["At the saddle, in HSE06, DD-PBE0 and HISS, two electrons are unpaired, though the structure was found without spin."]}]}], "note_on_the_runs": "A run of rough relaxations has up to four, with the time of all and the steps of the longest.", "run_times": ["rough r²SCAN relaxations of a search, in our DFT code, 7 runs (155 atoms): 208 to 1,405 s each on 4 vCPUs (AMD EPYC, Intel Xeon).", "rough r²SCAN bands, with their saddles and descents, in our DFT code, 79 runs (155 atoms): 116 to 4,879 s each on 4 vCPUs (AMD EPYC, Intel Xeon).", "r²SCAN saddle search and single point, in our DFT code, 6 runs (155 atoms): 151 to 951 s each on 8 vCPUs (AMD EPYC, Intel Xeon).", "single points in HSE06, DD-PBE0, HISS, with the search for lower states, in our DFT code, 10 runs (155 atoms): 35 to 279 s each on one H100.", "HSE06 saddle search and single point, in our DFT code, 5 runs (155 atoms): 22 to 27 s each on one H100.", "r²SCAN relaxation and single point, in our DFT code, 5 runs (155 atoms): 122 to 537 s each on 8 vCPUs (AMD EPYC, Intel Xeon).", "HSE06 relaxation and single point, in our DFT code, 5 runs (155 atoms): 19 to 29 s each on one H100.", "the whole cell's rough r²SCAN force constants, by finite differences, in our DFT code, 11 runs (155 atoms): 142 to 170 s each on one H100.", "rough r²SCAN bands, with their saddles and descents, in our DFT code, 3 runs (155 atoms): 100 to 931 s each on 8 vCPUs (Intel Xeon).", "single points in r²SCAN, HSE06, DD-PBE0, HISS, with the search for lower states, in our DFT code, 6 runs (155 atoms): 42 to 66 s each on one H100."]}